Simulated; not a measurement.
{"formula": "Fr2NaRuF6", "space_group": "Fm-3m", "property": "effective masses", "method": {"name": "r²SCAN without spin–orbit coupling or phonons, as the bare bands' conductivity masses, averaged over each edge's carriers at 300 K", "program": "The DFT code and BoltzTraP2 26.3.1"}, "notes": ["The distance to the next band is the least at one k-point, among the states within 0.1 eV of the edge.", "The masses are averaged over magnetic domains.", "A density-of-states mass is that of one band with both spins which would hold as many carriers.", "Spin–orbit coupling on its heavy atoms can change the masses markedly.", "The moments are held in their order, which a real crystal may have lost at 300 K. Another order, even of nearly the same energy, can halve or double a heavy mass.", "The remaining notes are on the crystal's structure and ground state.", "Nearly all the compounds of Fr from which the hull is built are copies of like elements' compounds, so a missing competing phase is likelier than usual.", "The magnetic orders were compared without spin–orbit coupling, which is strong on Ru, and can change which is lowest.", "r²SCAN can choose the wrong magnetic order, or give one to a crystal that really has none."], "caution": "Some of these results are doubtful; see the notes after them.", "values": {"electron_mass_mₑ": 20, "electron_density_of_states_mass_mₑ": 8.1, "effective_density_of_conduction_states_at_300_K_per_cm3": 5.8e+20, "conduction_bottom_at": "X", "distance_to_the_next_conduction_band_of_its_spin_eV": 1.53, "distance_to_the_conduction_bottom_of_the_other_spin_eV": 1.33, "hole_mass_mₑ": 27, "hole_density_of_states_mass_mₑ": 22, "effective_density_of_valence_states_at_300_K_per_cm3": 2.6e+21, "valence_top_at": "X", "distance_to_the_next_valence_band_of_its_spin_eV": 0.0, "distance_to_the_valence_top_of_the_other_spin_eV": 0.37}, "structure": {"cell": {"a": 8.892}, "sites": [["Fr", "8c", 0.25, 0.25, 0.25], ["Na", "4a", 0, 0, 0], ["Ru", "4b", 0.5, 0.5, 0.5], ["F", "24e", 0.2723, 0, 0]], "relaxed_in": "r²SCAN", "starting_structure": "a guess, made by putting other elements into another crystal's structure, with its cell estimated from like compounds, by learned potentials and a fit to DFT's volumes"}, "ground_state": {"method": "r²SCAN", "program": "dft", "energy_above_hull_meV_per_atom": 10, "magnetic_order": "ferromagnetic", "kind_of_order_is_decided_in_this_method": false}, "notes_on_the_results": {"notes": ["The valence band comes within 0.02 eV of its top at X too.", "The gap of these bands, 0.80 eV, is well under HSE06's, 2.66, so their edges may be other states than the real ones, or have other shapes.", "The remaining notes are on the crystal's structure and ground state.", "The magnetic order is undecided, since the lowest states are too close to rank with confidence.", "The gap depends on the order: in r²SCAN and on the same k-points, another state, with opposed spins and no net moment, has a gap that is 0.06 eV wider.", "A distortion to a lower symmetry strains the crystal by up to 0.6% and shifts atoms by up to 0.04 Å, which is averaged out in the structure that is given.", "Without a U, the gap in r²SCAN of a compound with moments on an open d shell can be several times too narrow."], "on_the_method": {"known_error": "We have no test on magnets or on bands as narrow as its electrons' and holes', whose masses depend strongly on the functional, and whose real carriers often hop as small polarons."}}, "run_times": {"this_property": ["r²SCAN single point with band energies, 4 runs (10 atoms, 6×6×6 k-mesh, spin-polarised): from 9 s (bands at 40 k-points) to 38 s (bands at 320 k-points) on 16 vCPUs, summing to 91 s.", "r²SCAN single point with band energies (10 atoms, 6×6×6 k-mesh, bands at 1 k-point, spin-polarised): 47 s on 4 vCPUs (Intel Xeon).", "BoltzTraP2, band interpolation and Boltzmann transport (10 atoms, 5 bands, 91 irreducible k-points): 5 s on 4 vCPUs (AMD EPYC).", "Together these used 28 vCPU-minutes."]}}